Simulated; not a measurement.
{"formula": "Sc6SiTe5", "space_group": "C2/m", "property": "plasma frequency and Fermi velocity", "method": {"name": "r²SCAN", "program": "The DFT code and BoltzTraP2 26.3.1", "known_error": "In our tests on 28 metals, its plasma frequencies missed the measured ones by 13% in the median and were mostly too high, most of all in the magnets Fe and FeSn, at 1.7 and 2.6 times the measured."}, "notes": ["BoltzTraP2 interpolated the bands from 1550 irreducible k-points. The sums over the Fermi surface are at 300 K, without spin–orbit coupling. The plasma frequency is Drude's, unscreened. All electrons are taken to have one mean free path λ, which isn't calculated. Correlations that make electrons heavier are left out.", "These are the figures of the magnetic order that is given, and can change much with that order."], "caution": "The crystal's structure or ground state is in some doubt; see the notes after the results.", "values": {"plasma_frequency_eV": 2.62, "rms_fermi_velocity_1e5_m_per_s": 3.21, "resistivity_times_mean_free_path_1e-16_ohm_m2": 24.8, "lowest_plasma_frequency_eV": 2.42, "highest_plasma_frequency_eV": 2.83, "resistivity_times_mean_free_path_along_best_axis_1e-16_ohm_m2": 21.3, "resistivity_times_mean_free_path_along_worst_axis_1e-16_ohm_m2": 29.2, "spin_polarisation_of_current_percent": -37}, "structure": {"cell": {"a": 7.157, "b": 12.389, "c": 7.135, "beta": 109.5}, "sites": [["Sc", "4i", 0.2188, 0, 0.7675], ["Sc", "8j", 0.2237, 0.1489, 0.2268], ["Si", "2a", 0, 0, 0], ["Te", "2d", 0, 0.5, 0.5], ["Te", "4g", 0, 0.3349, 0], ["Te", "4h", 0, 0.1751, 0.5]], "relaxed_in": "r²SCAN", "starting_structure": "a guess, made by putting other elements into another crystal's structure, and relaxing or resizing it with learned potentials"}, "ground_state": {"method": "r²SCAN", "program": "dft", "energy_above_hull_meV_per_atom": 4, "magnetic_order": "ferromagnetic", "kind_of_order_is_decided_in_this_method": false}, "notes_on_the_results": {"notes": ["The plasma frequency is 2.83 eV at 31° from the normal to the bc plane, 2.59 along b and 2.42 at 31° from c, with a root mean square of 2.62.", "The resistivity times λ is 21.3 × 10⁻¹⁶ Ω m² at 32° from the normal to the bc plane, 25.2 along b and 29.2 at 32° from c, with a harmonic mean of 24.8.", "The mean plasma frequency is 1.47 eV for the majority spin and 2.17 eV for the minority spin, which add in squares. In these sums the two spins have 0.33 and 0.30 states per eV and atom, with root-mean-square velocities of 2.49 and 3.84 × 10⁵ m/s. With one relaxation time, the current's spin polarisation is 37%, in favour of the minority spin.", "The remaining notes are on the crystal's structure and ground state.", "The magnetic order is undecided, since the lowest states are too close to rank with confidence. DFT often gives a metal weak moments that the real one lacks, so this one's may not be real."]}, "run_times": {"this_property": ["r²SCAN single point with band energies, 8 runs (12 atoms, 288 k-points, spin-polarised): from 33 s (bands at 88 k-points) to 1.8 min (bands at 775 k-points) on 16 vCPUs (AMD EPYC), summing to 8.5 min.", "BoltzTraP2, band interpolation and Boltzmann transport, 4 runs (12 atoms, 8 bands): from 3 s (205 irreducible k-points) to 11 s (1,550 irreducible k-points) on 4 vCPUs (Intel Xeon), summing to 23 s.", "Together these used 2.3 vCPU-hours."]}}